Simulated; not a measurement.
{"formula": "Ba3Ag3Al8", "space_group": "Immm", "property": "plasma frequency and Fermi velocity", "method": {"name": "r²SCAN", "program": "The DFT code and BoltzTraP2 26.3.1", "known_error": "In our tests on 28 metals, its plasma frequencies missed the measured ones by 13% in the median and were mostly too high, most of all in the magnets Fe and FeSn, at 1.7 and 2.6 times the measured."}, "notes": ["BoltzTraP2 interpolated the bands from 755 irreducible k-points. The sums over the Fermi surface are at 300 K, without spin–orbit coupling. The plasma frequency is Drude's, unscreened. All electrons are taken to have one mean free path λ, which isn't calculated. Correlations that make electrons heavier are left out."], "caution": "The crystal's structure or ground state is in some doubt; see the notes after the results.", "structure": {"cell": {"a": 4.459, "b": 11.974, "c": 12.933}, "sites": [["Ba", "2a", 0, 0, 0], ["Ba", "4i", 0, 0, 0.2958], ["Ag", "2d", 0.5, 0, 0.5], ["Ag", "4h", 0, 0.2318, 0.5], ["Al", "8l", 0, 0.3013, 0.1075], ["Al", "8l", 0, 0.3093, 0.3122]], "relaxed_in": "r²SCAN", "starting_structure": "a guess, made by putting other elements into a known structure and scaling its cell"}, "values": {"plasma_frequency_eV": 2.9, "rms_fermi_velocity_1e5_m_per_s": 5.07, "resistivity_times_mean_free_path_1e-16_ohm_m2": 31.2, "lowest_plasma_frequency_eV": 2.83, "highest_plasma_frequency_eV": 3.02, "resistivity_times_mean_free_path_along_best_axis_1e-16_ohm_m2": 27.8, "resistivity_times_mean_free_path_along_worst_axis_1e-16_ohm_m2": 34.1}, "ground_state": {"method": "r²SCAN", "program": "dft", "energy_above_hull_meV_per_atom": 79, "magnetic_order": "none"}, "notes_on_the_results": {"notes": ["The plasma frequency is 3.02 eV along c, 2.86 along a and 2.83 along b, with a root mean square of 2.90. On their own k-mesh, these sums have 0.31 states per eV and atom at the Fermi level.", "The resistivity times λ is 27.8 × 10⁻¹⁶ Ω m² along c, 32.4 along a and 34.1 along b, with a harmonic mean of 31.2.", "The remaining notes are on the crystal's structure and ground state.", "The crystal's relaxation moved far from the starting structure."]}, "run_times": {"this_property": ["r²SCAN single point with band energies, 7 runs (14 atoms, 135 k-points): from 6 s (bands at 44 k-points) to 26 s (bands at 755 k-points) on 16 vCPUs (AMD EPYC), summing to 2.2 min.", "BoltzTraP2, band interpolation and Boltzmann transport, 4 runs (14 atoms, 6 bands): from 3 s (44 irreducible k-points) to 4 s (755 irreducible k-points) on 4 vCPUs (Intel Xeon), summing to 13 s.", "Together these used 36 vCPU-minutes."]}}